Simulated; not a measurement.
{"property": "segregation of a dopant, solute or vacancy to a planar fault", "host": "CdS", "host_structure": "wurtzite", "fault": "I2 stacking fault on (0 0 0 1)", "guest": "I on a site of S, at a charge of +1", "series": ["Guests on sites of S at the I2 stacking fault on (0 0 0 1) in wurtzite CdS"], "definition": "A segregation energy is that of the cell with the guest at a site, less that with it at the reference, 13.1 Å from the fault's middle. A negative one means that the fault binds the guest. The cell has a uniform background of opposite charge, and no free carriers. The record is for this charge alone, which needn't be the stable one. The fault is polar: in r²SCAN an electron's potential energy steps by −0.079 eV across it, as the height rises towards the cation face. So a positive guest lies 0.079 eV higher anywhere above the fault, until free carriers screen the step. Its energies are shifted to count from the crystal on the other side, with the repeated cell's own field taken out. Every method takes r²SCAN's step, so they agree more than they otherwise would.", "method": "r²SCAN, with plane waves and PAW, in a fixed periodic cell of 192 sites, in which the faults lie 27 Å apart and the guest 14.4 Å from its images. The learned potential PET-MAD, which knows no charge, relaxed 20 starts, with the guest or its neighbours pushed off each site. r²SCAN relaxed every atom, from each ideal site, shaken and without symmetry. The plane waves faded out smoothly about a cutoff of 390 eV, with Gaussian smearing of 0.01 eV, and energies are taken to zero width. The k-mesh was 2×2×1, shifted off Γ. The DFT code's search for lower electronic states ran on each final structure, and included magnetic ones. HSE06 and PBEsol repeated the main sites as single points on r²SCAN's structures, at 300 and 300 eV. The structures were scaled by 0.991 for PBEsol, which brings the pure host to that functional's own volume. There is no spin–orbit coupling, and no vibration or temperature. Neighbours are listed out to 3.10 Å, or to 1.22 times the nearest one's distance if that is more.", "known_errors": "No segregation energy has been checked against a measurement. Wider or longer cells moved ten guests' energies by 0.003 eV (3%) on average, and at most by 0.019. A search with about three times the starts, and harder shakes, changed one of 32 cases drawn at random by over 0.01 eV: an interstitial H, by 0.08. None of those guests had a lone pair.", "segregation_energy_on_the_site_nearest_the_fault's_middle_eV": {"r2SCAN": 0.009, "HSE06": 0.007, "PBEsol": 0.016}, "agreement": "A method is within 0.01 of zero, so the sign is unsure. They span 0.009, or 84% of their mean size.", "lowest_site_near_the_fault": {"height_ang": -3.8, "segregation_energy_eV": {"r2SCAN": -0.001, "HSE06": -0.002, "PBEsol": 0.003}}, "sites": [{"height_ang": -0.42, "segregation_energy_eV": {"r2SCAN": 0.009, "HSE06": 0.007, "PBEsol": 0.016}, "r2SCAN": {"without_the_guest": {"stacking": "cubic", "neighbours_ang": "3 Cd at 2.545, 1 Cd at 2.550", "bader_charge_e": -0.94}, "neighbours_ang": "3 Cd at 2.967, 1 Cd at 3.016", "move_off_the_site_ang": 0.04, "bader_charge_e": -0.46, "gap_on_a_mesh_that_misses_the_band_edges_eV": 2.06}}, {"height_ang": 2.97, "segregation_energy_eV": {"r2SCAN": 0.061, "HSE06": 0.061, "PBEsol": 0.062}, "r2SCAN": {"without_the_guest": {"stacking": "cubic", "neighbours_ang": "4 Cd at 2.547", "bader_charge_e": -0.94}, "neighbours_ang": "3 Cd at 2.972, 1 Cd at 2.991", "move_off_the_site_ang": 0.02, "bader_charge_e": -0.46, "gap_on_a_mesh_that_misses_the_band_edges_eV": 2.05}}, {"height_ang": -3.8, "segregation_energy_eV": {"r2SCAN": -0.001, "HSE06": -0.002, "PBEsol": 0.003}, "r2SCAN": {"without_the_guest": {"stacking": "hexagonal", "neighbours_ang": "3 Cd at 2.544, 1 Cd at 2.549", "bader_charge_e": -0.94}, "neighbours_ang": "3 Cd at 2.965, 1 Cd at 3.013", "move_off_the_site_ang": 0.03, "bader_charge_e": -0.46, "gap_on_a_mesh_that_misses_the_band_edges_eV": 2.09}}, {"height_ang": -10.57, "segregation_energy_eV": {"r2SCAN": 0.0}, "r2SCAN": {"without_the_guest": {"stacking": "hexagonal", "neighbours_ang": "4 Cd at 2.546", "bader_charge_e": -0.95}, "neighbours_ang": "3 Cd at 2.968, 1 Cd at 3.013", "move_off_the_site_ang": 0.04, "bader_charge_e": -0.47, "gap_on_a_mesh_that_misses_the_band_edges_eV": 2.14}}, {"height_ang": 13.12, "role": "the reference", "stands_at_eV": 0.079, "r2SCAN": {"without_the_guest": {"stacking": "hexagonal", "neighbours_ang": "4 Cd at 2.546", "bader_charge_e": -0.95}, "neighbours_ang": "3 Cd at 2.968, 1 Cd at 3.012", "move_off_the_site_ang": 0.04, "bader_charge_e": -0.47, "gap_on_a_mesh_that_misses_the_band_edges_eV": 2.12}}], "clean_fault_r2SCAN": {"energy_mJ_per_m2": 12.5, "expansion_along_the_normal_ang": 0.011, "volume_for_each_site_ang3": 25.41}, "perfect_crystal_r2SCAN": {"space_group": "P6_3mc (186)", "unstrained_cell_to_which_the_indices_refer": {"a_ang": 4.164, "b_ang": 4.164, "c_ang": 6.765, "alpha": 90.0, "beta": 90.0, "gamma": 120.0}, "bulk_modulus_at_fixed_shape_and_sites_GPa": 60, "unstrained_gap_eV": 1.64}, "structures_r2SCAN": {"about": "The atoms are those nearest the guest, in Å from it, with z along the fault's normal.", "cell_ang": [[12.492, -7.212, 0.0], [0.0, 14.424, 0.0], [-2.082, -1.202, 27.071]], "at_a_height_of_-0.42_ang": ["I 0.000 0.000 0.000", "Cd 2.416 1.395 1.011", "Cd 0.000 -2.790 1.011", "Cd -2.416 1.395 1.011", "Cd 0.000 0.000 -3.016", "S -2.133 -1.232 -3.403", "S 0.000 2.463 -3.403", "S 2.133 -1.232 -3.403", "S 2.098 3.663 0.017", "S 4.221 -0.015 0.017", "S -4.221 -0.015 0.016", "S -2.098 3.663 0.017", "S -2.124 -3.649 0.016", "S 2.124 -3.649 0.016", "S 2.100 1.212 3.482", "S 0.000 -2.425 3.481", "S -2.100 1.212 3.481"], "at_the_reference": ["I 0.000 0.000 0.000", "Cd -2.417 -1.395 1.011", "Cd 0.000 2.791 1.011", "Cd 2.416 -1.395 1.011", "Cd 0.000 0.000 -3.012", "S -2.133 -1.231 -3.403", "S 2.132 -1.231 -3.402", "S 0.000 2.463 -3.402", "S -2.097 -3.663 0.020", "S 2.097 -3.663 0.021", "S -4.221 0.016 0.020", "S 2.124 3.648 0.021", "S 4.221 0.016 0.021", "S -2.124 3.648 0.021", "S -2.107 -1.216 3.482", "S 0.000 2.433 3.482", "S 2.107 -1.216 3.482", "Cd 0.000 0.000 4.251"]}, "run_times": ["r²SCAN relaxation of the perfect crystal, in the DFT code (4 atoms): 13 s on 8 vCPUs (AMD EPYC).", "r²SCAN relaxation of a fault, with single points of it and of the perfect crystal, in the DFT code, 2 runs (16 to 28 atoms): 48 to 84 s each on 16 vCPUs (AMD EPYC).", "a search of a guest's sites and forms on the learned potential PET-MAD (192 atoms): 71 s on 16 vCPUs (Intel Xeon).", "r²SCAN runs of the wide cell without a guest, in the DFT code, 2 runs (192 atoms): 40 to 212 s each on 16 vCPUs (Intel Xeon).", "r²SCAN relaxation and single point of a guest at one site, in the DFT code, 5 runs (192 atoms): 416 to 979 s each on 16 vCPUs (AMD EPYC, Intel Xeon).", "HSE06 single points on r²SCAN's structures, in the DFT code (192 atoms): 4,390 s on 32 vCPUs (AMD EPYC 9755).", "PBEsol search for the perfect crystal's volume, in the DFT code (4 atoms): 5 s on 8 vCPUs (AMD EPYC).", "PBEsol single points on r²SCAN's structures, in the DFT code, 4 runs (192 atoms): 280 to 562 s each on 16 vCPUs (AMD EPYC, Intel Xeon, Intel Xeon 6975P-C)."]}